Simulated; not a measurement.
{"reaction": "In(CH3)3 + Si2H6 → InH(CH3)2 + CH3SiH2SiH3", "what": "Exchange of ligands in the gas: CH3 on In changes places with H on the Si of Si2H6.", "about": "One reaction of two uncharged molecules in the gas. The first is a precursor for atomic layer or chemical vapour deposition, a fragment of one or the product of its earlier exchanges, and the other a co-reactant, etchant, by-product or radical that it may meet. Such reactions run where doses overlap, and are only analogues of those on a surface. The reaction was listed by rule, so the same pair may react faster in another way, and its molecules may never have been made. Each is taken as a monomer, though some, such as BH3 and many of Al's, dimerise. Formulas show which atoms are joined, and no multiple bonds.", "method": {"program": "PySCF 2.15.1, in Gaussian basis sets with density fitting. Elements beyond Kr have scalar-relativistic core potentials, and lighter ones no relativity.", "search": "The learned potential OrbMol-v2 searched each molecule's shapes, conformers and spins. It sought the path from random guesses with the bonds half made, and by drawing the free molecules together, and followed each saddle down on both sides. Isomers of one complex are taken to interconvert freely.", "structures": "The lowest few forms of each molecule and the lowest path's saddles were relaxed in ωB97X-D3(BJ), in def2-TZVP with def2-SVP on C and H. So were that path's intermediates, and the reactants' complex and the deepest one where the potential binds them by over 34 kJ/mol, in one whole spin. That functional also gave the harmonic vibrations (by finite differences), the dipoles, the Mayer bond orders and the Hirshfeld charges, whose free atoms are spherical, spin-restricted Hartree–Fock ones.", "energies": "Single points on those structures in def2-TZVPD, with no counterpoise correction. ωB97M-V is the main method, and each molecule has the spin that is lowest in it. Open shells are unrestricted, and so is a singlet saddle, pair's complex or molecule with a partly filled d shell, where ωB97X-D3(BJ) finds that lower. Those states were tested for stability only in that functional, from which the others start. The d⁰ molecules of Cr, Ru and Os were tested too, unless a doubt says otherwise, but are taken as open shells only where all four functionals prefer that by 8 kJ/mol or more, since exact exchange favours it. Other singlet molecules are restricted and untested. r²SCAN has no exact exchange, and usually puts barriers too low. Spin–orbit coupling is left out, but for the levels of free O, OH and halogen atoms, which are from separate first-order PBE0 runs in our DFT code.", "CCSD(T)": "On restricted Hartree–Fock orbitals with a frozen core, in def2-TZVPP, plus MP2's change on going to def2-QZVPP. It isn't extrapolated to a complete basis. Transition metals' outer s and p shells, and the d shells of Ga to Br and In to I, are correlated in these valence bases with no counterpoise correction, which overbinds their saddles and complexes (by up to 26 kJ/mol, or 39%, in a few tests in MP2).", "thermal_terms": "Ideal gases at 1 bar, of rigid rotors with unscaled harmonic vibrations, each in one conformer. The entropy of modes under about 100 cm⁻¹ is damped by Grimme's formula. All the methods share these terms.", "rates": "Transition-state theory from the free reactants over each saddle, with Eckart's tunnelling. That is in series with their meeting, as hard spheres 5 Å across, and with the products' parting, by detailed balance with such a meeting (or for a single product, with its falling apart at kT/h). They're forward rates, in the limit of high pressure, with any complex in a steady state. An error of 10 kJ/mol changes one eightfold at 300 °C. The shared entropies' error can be tenfold too, and isn't in the spread."}, "known_errors": ["Against measurements on small molecules, ωB97M-V missed three of our five marks. Its reaction enthalpies are off by 7 kJ/mol on average (8%) in 27 cases with no transition metal, which passed, and by 20 (24%) in 14 with one, which missed. Its 16 rates of abstraction are off threefold on average, which passed. Its 12 other rates are off twentyfold, and their changes between like cases by 106%, which missed. The worst are its only two of transition metals: Ti(NMe2)4 with NH3 is ten million times too slow, for no known reason, and Fe(CO)4 with H2, which changes spin, 20,000 times too fast. Its 20 activation energies are off by 7 kJ/mol (42%), which missed. In that order CCSD(T), which lacks that Ti case, is off by 6%, 16%, elevenfold, eightfold and 21%. Four more cases have no calculated rate. Nearly all the rates are of silanes and germanes, and none is of Mo, W, Ru, Rh or Ir, nor of an exchange between centres, a silylation, an addition to an oxo or a transfer of O.", "In 47 random cases with a rate, most of them small, a separate search from other random starts gave one over ten times higher in 1 (2%), by 300,000 times, and over ten times lower in 2.", "DFT refines only the potential's lowest saddle for a stage, unless that fails. "], "molecules": {"In(CH3)3": {"spin": "singlet", "reacting_bonds": ["In–C 2.15 Å, order 1.03"], "charges_e": ["In +0.60"], "dipole_D": 0.01, "symmetry_number": 6}, "Si2H6": {"spin": "singlet", "reacting_bonds": ["Si–H 1.49 Å, order 0.95"], "charges_e": ["Si +0.20"], "dipole_D": 0.0, "symmetry_number": 6}, "InH(CH3)2": {"spin": "singlet", "reacting_bonds": ["In–H 1.74 Å, order 0.93"], "charges_e": ["In +0.55"], "dipole_D": 0.66, "symmetry_number": 2}, "CH3SiH2SiH3": {"spin": "singlet", "reacting_bonds": ["Si–C 1.88 Å, order 1.11"], "charges_e": ["Si +0.23"], "dipole_D": 0.92, "symmetry_number": 1}}, "reaction_enthalpy_at_298_K_kJ_mol": {"ωB97M-V": -20.7, "PW6B95-D3(BJ)": -19.2, "PBE0-D3(BJ)": -21.4, "r²SCAN-D4": -21.1, "CCSD(T)": -13.3, "range": "8.1 kJ/mol, 42% of their mean size", "signs": "agree"}, "of_which_zero_point_kJ_mol": 0.6, "reaction_entropy_at_298_K_J_mol_K": 2.8, "ωB97M-V_reaction_free_energy_at_1_bar_kJ_mol": {"100 °C": -22.1, "200 °C": -22.9, "300 °C": -23.8, "400 °C": -24.7}, "paths": [{"whole_spin": "singlet", "tries": 128, "path": "The lowest found. A lower one may exist.", "stages": [{"saddle_between": "the reactants' complex and the products' complex, by descents on the potential, whose saddle is like this one", "imaginary_mode_cm-1": "407i", "enthalpy_over_the_free_reactants_at_298_K_kJ_mol": {"ωB97M-V": 117.5, "PW6B95-D3(BJ)": 110.4, "PBE0-D3(BJ)": 105.6, "r²SCAN-D4": 105.8, "CCSD(T)": 113.4, "range": "11.9 kJ/mol, 11% of their mean size", "signs": "agree"}, "of_which_zero_point_kJ_mol": 8.8, "entropy_at_298_K_J_mol_K": -179.6, "parting": ["In–C 2.38 Å, order 0.44", "Si–H 1.67 Å, order 0.53"], "forming": ["In–H 1.86 Å, order 0.38", "Si–C 2.23 Å, order 0.63"], "other_bonds_between_the_two": ["In–Si 2.83 Å, order 0.22"], "charge_on_the_first_reactants_atoms_e": 0.14, "structure_Å": "In 0.00 0.00 0.00; C -1.41 -1.59 -0.20; H -2.31 -1.40 0.41; H -1.71 -1.69 -1.25; H -0.96 -2.54 0.13; C 1.13 0.90 1.57; H 0.88 0.44 2.54; H 0.91 1.98 1.64; H 2.20 0.78 1.38; C 1.53 -0.50 -1.76; H 1.80 -1.18 -0.92; H 1.15 -1.16 -2.56; H 2.50 -0.09 -2.06; Si 2.02 2.97 -1.34; H 1.29 3.77 -0.32; H 2.56 3.91 -2.37; H 3.18 2.31 -0.68; Si 0.61 1.43 -2.36; H 1.20 0.96 -3.66; H -0.48 2.28 -2.97; H -0.57 1.32 -1.18"}]}], "rates": {"°C": [100, 200, 300, 400], "log10_rate_constant_cm3_per_molecule_and_s": {"ωB97M-V": [-32.2, -28.6, -26.2, -24.5], "PW6B95-D3(BJ)": [-31.2, -27.8, -25.5, -23.9], "PBE0-D3(BJ)": [-30.5, -27.3, -25.1, -23.6], "r²SCAN-D4": [-30.6, -27.3, -25.1, -23.6], "CCSD(T)": [-31.6, -28.1, -25.8, -24.2], "range": [1.7, 1.3, 1.1, 0.9]}, "ωB97M-V_log10_chance_per_collision": [-22.7, -19.2, -16.8, -15.1], "ωB97M-V_limited_at_300_°C_by": "a saddle", "ωB97M-V_tunnelling_factor_at_the_highest_saddle": [1.1, 1.1, 1.0, 1.0]}, "run_times": ["search over shapes, conformers and spins, with the learned potential OrbMol-v2, 4 runs (8 to 13 atoms): 12 to 19 s each on 4 vCPUs (AMD EPYC, Intel Xeon).", "ωB97X-D3(BJ) relaxations and vibrations, and single points in four functionals, in PySCF, 4 runs (8 to 13 atoms): 60 to 356 s each on 4 vCPUs (AMD EPYC).", "search for a reaction's path, with the learned potential OrbMol-v2, 2 runs (21 atoms): 337 to 692 s each on 16 vCPUs (AMD EPYC, Intel Xeon).", "ωB97X-D3(BJ) saddle search and vibrations, and single points in four functionals, in PySCF (21 atoms): 1,234 s on 8 vCPUs (Intel Xeon).", "CCSD(T) in a triple-zeta basis, and MP2 in that and a quadruple-zeta one, in PySCF (21 atoms): 2,385 s on 32 vCPUs (Intel Xeon).", "CCSD(T) in a triple-zeta basis, and MP2 in that and a quadruple-zeta one, in PySCF, 3 runs (10 to 13 atoms): 127 to 517 s each on 8 vCPUs (AMD EPYC).", "CCSD(T) in a triple-zeta basis, and MP2 in that and a quadruple-zeta one, in PySCF (8 atoms): 59 s on 4 vCPUs (AMD EPYC)."]}